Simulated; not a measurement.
{"formula": "Ca6VN5", "space_group": "P6_3/mcm", "property": "effective masses", "method": {"name": "r²SCAN without spin–orbit coupling or phonons, as the bare bands' conductivity masses, averaged over each edge's carriers at 300 K", "program": "The DFT code and BoltzTraP2 26.3.1", "known_error": "In our tests against HSE06 with spin–orbit coupling, r²SCAN's mean masses were 8% off for the electrons of 12 semiconductors and 13% off for the holes of nine, which were mostly too light."}, "notes": ["A carrier's mass is the harmonic mean over directions.", "The distance to the next band is the least at one k-point, among the states within 0.1 eV of the edge.", "The remaining notes are on the crystal's structure and ground state.", "The gap in r²SCAN is typically 20 to 30% too narrow, by our tests."], "caution": "Some of these results are doubtful; see the notes after them.", "structure": {"cell": {"a": 6.258, "c": 12.256}, "sites": [["Ca", "12k", 0.4017, 0, 0.1184], ["V", "2a", 0, 0, 0.25], ["N", "4d", "1/3", "2/3", 0], ["N", "6g", 0.713, 0, 0.25]], "relaxed_in": "r²SCAN", "starting_structure": "a guess, made by putting other elements into another crystal's structure, and relaxing or resizing it with learned potentials"}, "values": {"electron_mass_mₑ": 1.0, "electron_masses_by_direction_mₑ": {"in the ab plane": 15, "along c": 0.35}, "electron_density_of_states_mass_mₑ": 5.2, "effective_density_of_conduction_states_at_300_K_per_cm3": 3e+20, "conduction_bottom_at": "M", "distance_to_the_next_conduction_band_eV": 0.52, "hole_mass_mₑ": 1.7, "hole_masses_by_direction_mₑ": {"in the ab plane": 10, "along c": 0.63}, "hole_density_of_states_mass_mₑ": 5.0, "effective_density_of_valence_states_at_300_K_per_cm3": 2.8e+20, "valence_top_at": "K", "distance_to_the_next_valence_band_eV": 0.3}, "ground_state": {"method": "r²SCAN", "program": "dft", "energy_above_hull_meV_per_atom": 39, "magnetic_order": "none"}, "notes_on_the_results": {"notes": ["HSE06 puts the conduction bottom at K, so the electrons' masses may differ from these."]}, "run_times": {"this_property": ["r²SCAN single point with band energies, 5 runs (24 atoms, 32 k-points): from 10 s (bands at 24 k-points) to 34 s (bands at 320 k-points) on 16 vCPUs (AMD EPYC), summing to 1.9 min.", "BoltzTraP2, band interpolation and Boltzmann transport (24 atoms, 4 bands, 363 irreducible k-points): 4 s on 4 vCPUs (AMD EPYC).", "Together these used 31 vCPU-minutes."]}}